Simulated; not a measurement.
{"material": "amorphous Mg₅₆Si₃₃Al₆Ti₅ oxide", "family": "silicate, aluminate and oxynitride glasses", "design": {"Al": 6, "Mg": 56, "Sr": 0, "La": 0, "Y": 0, "Sc": 0, "Ta": 0, "Ti": 5, "nitrogen": 0}, "nominal_atomic_percent": {"Mg": 23.24, "Si": 13.69, "Al": 2.49, "Ti": 2.08, "O": 58.51}, "method": "One small cell of this glass, which a learned potential quenched from the melt. r²SCAN in the DFT code relaxed the atoms without spin, in a cell whose volume the potential had set, and HSE06 was run on the result. A gap lies between a cell's highest filled and lowest empty levels at Γ, so tail and defect states count. The formation energy is from the elements' crystals and O₂ and N₂ molecules, with no correction. The quench is many orders of magnitude faster than any real melt's, and the glass has no hydrogen or pores, so a deposited film may be denser or lighter. This composition may crystallise or unmix when it is really melted.", "check_against_measurements": "None of these values has been checked against measurements.", "atoms_in_the_cell": {"Al": 2, "Mg": 19, "O": 46, "Si": 11, "Ti": 1}, "shows_crystalline_order": false, "formation_energy_ev_per_atom": -2.91, "r2scan_gap_ev": 3.91, "hse06_gap_ev": 5.005, "relaxation": {"converged": true, "steps": 6, "energy_change_ev": -0.094, "largest_force_left_ev_per_angstrom": 0.036}, "structure_from_the_learned_potential": {"cubic_cell_side_angstrom": 9.878, "positions_angstrom": {"Al": [[3.753, 5.941, 4.133], [4.013, 0.061, 7.893]], "Mg": [[0.51, 1.617, 4.553], [7.73, 2.425, 8.255], [2.266, 1.154, 0.796], [1.373, 1.767, 7.799], [4.703, 6.846, 1.233], [7.524, 1.736, 3.266], [5.991, 1.058, 0.36], [3.278, 4.439, 9.858], [3.667, 6.82, 7.794], [3.277, 1.644, 5.222], [8.272, 9.248, 5.428], [9.85, 3.675, 0.548], [0.245, 8.89, 2.653], [8.327, 6.839, 1.246], [9.416, 4.928, 3.903], [5.292, 3.721, 3.885], [1.706, 8.889, 6.024], [7.94, 6.351, 6.795], [5.869, 4.767, 8.303]], "O": [[1.679, 3.745, 6.761], [5.505, 9.392, 8.857], [6.153, 3.031, 9.456], [9.732, 8.525, 6.559], [7.976, 7.965, 8.307], [3.374, 4.51, 3.203], [2.19, 2.137, 3.631], [9.251, 3.154, 5.005], [6.302, 2.343, 4.752], [0.309, 1.61, 0.929], [4.727, 1.0, 6.536], [0.517, 6.936, 1.465], [1.593, 8.5, 4.125], [5.541, 5.692, 4.196], [0.055, 9.861, 8.798], [6.05, 7.924, 3.085], [8.018, 6.147, 3.137], [6.065, 0.587, 2.27], [0.638, 7.255, 8.736], [5.713, 6.807, 7.975], [3.117, 5.915, 5.785], [0.726, 4.083, 2.568], [7.329, 7.408, 5.338], [3.036, 6.75, 0.009], [3.881, 4.709, 7.931], [4.036, 9.606, 3.784], [7.452, 1.038, 6.83], [4.03, 3.461, 5.544], [6.369, 9.756, 4.838], [9.02, 0.389, 3.857], [9.638, 2.877, 8.224], [9.574, 5.633, 5.87], [6.523, 3.277, 2.309], [7.617, 4.438, 7.323], [5.228, 5.027, 0.669], [3.201, 8.571, 7.217], [7.817, 1.172, 9.786], [1.636, 0.962, 6.045], [2.824, 2.978, 1.226], [1.32, 4.922, 9.751], [3.521, 7.205, 2.912], [8.888, 9.032, 1.181], [2.24, 9.366, 1.797], [8.002, 4.726, 0.616], [2.978, 1.104, 8.846], [6.474, 7.504, 0.536]], "Si": [[3.132, 4.39, 6.484], [6.39, 7.98, 8.894], [1.377, 6.516, 0.166], [9.581, 8.414, 8.141], [5.635, 9.45, 3.413], [6.537, 4.031, 0.883], [6.2, 1.201, 5.861], [2.826, 8.68, 3.113], [6.792, 6.749, 3.989], [9.176, 0.48, 0.339], [2.224, 3.453, 2.672]], "Ti": [[9.528, 3.985, 6.621]]}}, "structure_relaxed_by_dft": {"cubic_cell_side_angstrom": 9.878, "positions_angstrom": {"Al": [[3.749, 5.932, 4.134], [4.002, 0.05, 7.887]], "Mg": [[0.513, 1.604, 4.558], [7.746, 2.44, 8.237], [2.264, 1.145, 0.795], [1.338, 1.753, 7.804], [4.711, 6.854, 1.244], [7.507, 1.695, 3.246], [5.994, 1.062, 0.351], [3.284, 4.464, 0.0], [3.675, 6.82, 7.817], [3.249, 1.685, 5.257], [8.272, 9.265, 5.45], [9.844, 3.672, 0.465], [0.244, 8.887, 2.627], [8.327, 6.792, 1.241], [9.465, 4.941, 3.917], [5.309, 3.712, 3.887], [1.7, 8.866, 6.024], [7.951, 6.338, 6.804], [5.864, 4.742, 8.22]], "O": [[1.684, 3.726, 6.733], [5.497, 9.38, 8.853], [6.137, 3.048, 9.436], [9.728, 8.526, 6.567], [7.971, 7.964, 8.304], [3.382, 4.501, 3.206], [2.197, 2.15, 3.648], [9.281, 3.168, 5.016], [6.317, 2.336, 4.753], [0.323, 1.608, 0.925], [4.72, 1.008, 6.535], [0.524, 6.941, 1.495], [1.578, 8.491, 4.12], [5.544, 5.688, 4.22], [0.044, 0.02, 8.774], [6.053, 7.911, 3.084], [8.01, 6.129, 3.146], [6.032, 0.557, 2.263], [0.636, 7.291, 8.77], [5.722, 6.798, 7.976], [3.104, 5.92, 5.781], [0.734, 4.082, 2.56], [7.334, 7.408, 5.349], [3.042, 6.771, 0.022], [3.858, 4.738, 7.936], [4.025, 9.583, 3.806], [7.443, 1.025, 6.823], [4.05, 3.475, 5.559], [6.375, 9.752, 4.828], [9.018, 0.381, 3.855], [9.645, 2.919, 8.246], [9.58, 5.635, 5.884], [6.541, 3.262, 2.289], [7.623, 4.421, 7.299], [5.219, 5.037, 0.709], [3.205, 8.556, 7.211], [7.822, 1.221, 9.802], [1.634, 0.938, 6.056], [2.832, 2.973, 1.225], [1.326, 4.949, 9.751], [3.529, 7.2, 2.916], [8.888, 9.044, 1.163], [2.254, 9.361, 1.801], [7.985, 4.741, 0.584], [2.978, 1.096, 8.844], [6.485, 7.499, 0.538]], "Si": [[3.125, 4.4, 6.484], [6.39, 7.969, 8.896], [1.384, 6.536, 0.188], [9.572, 8.439, 8.151], [5.615, 9.432, 3.426], [6.528, 4.04, 0.869], [6.187, 1.184, 5.855], [2.819, 8.667, 3.121], [6.789, 6.748, 4.002], [9.179, 0.5, 0.327], [2.225, 3.445, 2.669]], "Ti": [[9.535, 3.992, 6.606]]}}, "run_times": ["a learned potential's quench at 7 K/ps in LAMMPS, 4 melts to a run, 4 runs (400 atoms): 2,890 to 4,595 s each on 4 vCPUs (AMD EPYC, Intel Xeon).", "a learned potential's quench of 6 small cells in LAMMPS (82 atoms): 297 s on 4 vCPUs (AMD EPYC).", "r²SCAN relaxation, 6 runs (79 to 82 atoms): 27 to 50 s each on 16 vCPUs (AMD EPYC, Intel Xeon).", "r²SCAN single point, 6 runs (79 to 82 atoms): 5 to 22 s each on 16 vCPUs (AMD EPYC, Intel Xeon).", "HSE06 single point, 6 runs (79 to 82 atoms): 16 to 37 s each on 16 vCPUs (AMD EPYC, Intel Xeon)."]}